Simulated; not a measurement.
{"formula": "CsAlPH", "space_group": "P6_3mc", "property": "band gap", "method": {"name": "HSE06, without phonons or spin–orbit coupling, but for the values that name the coupling", "program": "dft", "known_error": "In our tests on 150 semiconductors to which it gave 1 to 4 eV, HSE06 missed the measured gap by 0.3 eV on average, and was up to about 1 eV too narrow in ionic ones."}, "notes": ["HSE06's band edges were sought on its k-mesh, at points where the ground state's bands lie at or near their edges, and where its own levels pointed to a narrower gap. So a place that symmetry doesn't fix is usually taken from those bands, and is only rough.", "Coordinates of k are in the reciprocal axes of the conventional cell."], "structure": {"cell": {"a": 4.002, "c": 13.532}, "sites": [["Cs", "2b", "1/3", "2/3", 0], ["Al", "2a", 0, 0, 0.244], ["P", "2b", "1/3", "2/3", 0.2955], ["H", "2a", 0, 0, 0.1218]], "relaxed_in": "r²SCAN", "starting_structure": "a guess, made by putting other elements into another crystal's structure, and relaxing or resizing it with learned potentials"}, "values": {"band_gap_eV": 2.56, "gap_type": "indirect", "valence_top_at": "near k = (0.03, 0, 0)", "conduction_bottom_at": "M", "least_direct_gap_eV": 2.93, "least_direct_gap_at": "near k = (0.46, 0, 0)", "band_gap_with_spin_orbit_eV": 2.54}, "ground_state": {"method": "r²SCAN", "program": "dft", "energy_above_hull_meV_per_atom": 7, "band_gap_eV": 2.06, "magnetic_order": "none"}, "notes_on_the_results": {"notes": ["The gap with spin–orbit coupling is HSE06's, less the 0.02 eV that the coupling takes from the gap in r²SCAN on this structure."]}, "run_times": {"this_property": ["HSE06 single point with band energies (8 atoms, 72 k-points, bands at 3 k-points): 17 s on 16 vCPUs (Intel Xeon).", "r²SCAN+SOC single point with band energies (8 atoms, 72 k-points, with a search for the band edges over many further k-points): 9 s on 16 vCPUs (Intel Xeon).", "Together these used 6.9 vCPU-minutes.", "Of these, the runs added for a study of the band edges with spin–orbit coupling (methods run: r²SCAN+SOC) used 2.4 vCPU-minutes.", "A calculation may also rest on runs that weren't added for it."]}}